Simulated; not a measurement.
{"reaction": "Rh(acac)(cod) + BH3 → RhH(cod) + BH2OC(CH3)(CHC(CH3)(O))", "what": "Exchange of ligands in the gas: acac on Rh changes places with H on the B of BH3.", "abbreviations": {"acac": "acetylacetonate, C5H7O2", "cod": "1,5-cyclooctadiene, C8H12"}, "about": "One reaction of two uncharged molecules in the gas. The first is a precursor for atomic layer or chemical vapour deposition, a fragment of one or the product of its earlier exchanges, and the other a co-reactant, etchant, by-product or radical that it may meet. Such reactions run where doses overlap, and are only analogues of those on a surface. The reaction was listed by rule, so the same pair may react faster in another way, and its molecules may never have been made. Each is taken as a monomer, though some, such as BH3 and many of Al's, dimerise. Formulas show which atoms are joined, and no multiple bonds.", "method": {"program": "PySCF 2.15.1, in Gaussian basis sets with density fitting. Elements beyond Kr have scalar-relativistic core potentials, and lighter ones no relativity.", "search": "The learned potential OrbMol-v2 searched each molecule's shapes, conformers and spins. It sought the path from random guesses with the bonds half made, and by drawing the free molecules together, and followed each saddle down on both sides. Isomers of one complex are taken to interconvert freely.", "structures": "The lowest few forms of each molecule and the lowest path's saddles were relaxed in ωB97X-D3(BJ), in def2-TZVP with def2-SVP on C and H. So were that path's intermediates, and the reactants' complex and the deepest one where the potential binds them by over 34 kJ/mol, in one whole spin. That functional also gave the harmonic vibrations (by finite differences), the dipoles, the Mayer bond orders and the Hirshfeld charges, whose free atoms are spherical, spin-restricted Hartree–Fock ones.", "energies": "Single points on those structures in def2-TZVPD, with no counterpoise correction. ωB97M-V is the main method, and each molecule has the spin that is lowest in it. Open shells are unrestricted, and so is a singlet saddle, pair's complex or molecule with a partly filled d shell, where ωB97X-D3(BJ) finds that lower. Those states were tested for stability only in that functional, from which the others start. The d⁰ molecules of Cr, Ru and Os were tested too, unless a doubt says otherwise, but are taken as open shells only where all four functionals prefer that by 8 kJ/mol or more, since exact exchange favours it. Other singlet molecules are restricted and untested. r²SCAN has no exact exchange, and usually puts barriers too low. Spin–orbit coupling is left out, but for the levels of free O, OH and halogen atoms, which are from separate first-order PBE0 runs in our DFT code.", "thermal_terms": "Ideal gases at 1 bar, of rigid rotors with unscaled harmonic vibrations, each in one conformer. The entropy of modes under about 100 cm⁻¹ is damped by Grimme's formula. All the methods share these terms.", "rates": "Transition-state theory from the free reactants over each saddle, with Eckart's tunnelling. That is in series with their meeting, as hard spheres 5 Å across, and with the products' parting, by detailed balance with such a meeting (or for a single product, with its falling apart at kT/h). They're forward rates, in the limit of high pressure, with any complex in a steady state. An error of 10 kJ/mol changes one eightfold at 300 °C. The shared entropies' error can be tenfold too, and isn't in the spread."}, "known_errors": ["Against measurements on small molecules, ωB97M-V missed three of our five marks. Its reaction enthalpies are off by 7 kJ/mol on average (8%) in 27 cases with no transition metal, which passed, and by 20 (24%) in 14 with one, which missed. Its 16 rates of abstraction are off threefold on average, which passed. Its 12 other rates are off twentyfold, and their changes between like cases by 106%, which missed. The worst are its only two of transition metals: Ti(NMe2)4 with NH3 is ten million times too slow, for no known reason, and Fe(CO)4 with H2, which changes spin, 20,000 times too fast. Its 20 activation energies are off by 7 kJ/mol (42%), which missed. In that order CCSD(T), which lacks that Ti case, is off by 6%, 16%, elevenfold, eightfold and 21%. Four more cases have no calculated rate. Nearly all the rates are of silanes and germanes, and none is of Mo, W, Ru, Rh or Ir, nor of an exchange between centres, a silylation, an addition to an oxo or a transfer of O.", "In 47 random cases with a rate, most of them small, a separate search from other random starts gave one over ten times higher in 1 (2%), by 300,000 times, and over ten times lower in 2.", "DFT refines only the potential's lowest saddle for a stage, unless that fails. "], "molecules": {"Rh(acac)(cod)": {"spin": "singlet", "reacting_bonds": ["Rh–O 2.05 Å, order 0.35; summed over that group's 2 donor atoms, 0.70"], "charges_e": ["Rh +0.34"], "dipole_D": 0.47, "symmetry_number": 2}, "BH3": {"spin": "singlet", "reacting_bonds": ["B–H 1.20 Å, order 0.98"], "charges_e": ["B +0.18"], "dipole_D": 0.0, "symmetry_number": 6}, "RhH(cod)": {"spin": "singlet", "reacting_bonds": ["Rh–H 1.59 Å, order 0.89"], "charges_e": ["Rh +0.26"], "dipole_D": 2.25, "symmetry_number": 1}, "BH2OC(CH3)(CHC(CH3)(O))": {"spin": "singlet", "reacting_bonds": ["B–O 1.53 Å, order 0.79; summed over that group's 2 donor atoms, 1.58"], "charges_e": ["B +0.06"], "dipole_D": 5.1, "symmetry_number": 1}}, "reaction_enthalpy_at_298_K_kJ_mol": {"ωB97M-V": 3.8, "PW6B95-D3(BJ)": -5.3, "PBE0-D3(BJ)": -6.7, "r²SCAN-D4": 8.0, "range": "14.7 kJ/mol, of values near zero", "signs": "differ"}, "of_which_zero_point_kJ_mol": 10.1, "reaction_entropy_at_298_K_J_mol_K": 36.4, "ωB97M-V_reaction_free_energy_at_1_bar_kJ_mol": {"100 °C": -10.4, "200 °C": -14.8, "300 °C": -19.1, "400 °C": -23.5}, "paths": [{"whole_spin": "singlet", "tries": 296, "path": "The lowest that one search found. A lower one may exist.", "another_search": "Those tries were in two searches, and the other's path is 8.5 powers of ten slower at 300 °C in ωB97M-V.", "stages": [{"no_barrier": "On the potential the free reactants can fall together into an intermediate with both the old and the new bonds with no barrier. ωB97X-D3(BJ) single points at 21 places on that approach, from +5 to -71 kJ/mol over those molecules in their lowest spins, show none over 4 kJ/mol, though one between two of them wouldn't show, and that functional and basis tend to bind more than ωB97M-V does."}, {"saddle_between": "an intermediate with both the old and the new bonds and the products' complex, by descents on the potential, whose saddle is like this one", "imaginary_mode_cm-1": "75i", "enthalpy_over_the_free_reactants_at_298_K_kJ_mol": {"ωB97M-V": -3.0, "PW6B95-D3(BJ)": -12.5, "PBE0-D3(BJ)": -16.1, "r²SCAN-D4": -3.6, "range": "13.1 kJ/mol, 149% of their mean size", "signs": "agree"}, "of_which_zero_point_kJ_mol": 11.4, "entropy_at_298_K_J_mol_K": -148.2, "parting": ["Rh–O 2.42 Å, order 0.07; summed over that group's 2 donor atoms, 0.12", "B–H 1.36 Å, order 0.65"], "forming": ["Rh–H 1.71 Å, order 0.32", "B–O 1.48 Å, order 0.85"], "other_bonds_between_the_two": ["Rh–B 2.18 Å, order 0.33", "Rh–H 2.18 Å, order 0.13"], "charge_on_the_first_reactants_atoms_e": 0.22, "structure_Å": "Rh 0.00 0.00 0.00; C 2.55 3.48 -1.62; H 2.52 4.41 -2.20; H 2.80 2.64 -2.29; H 3.35 3.54 -0.87; C 1.24 3.19 -0.94; O 1.29 2.03 -0.27; C 0.19 4.05 -1.02; H 0.40 5.01 -1.50; C -1.20 3.85 -0.55; C -1.95 5.11 -0.16; H -1.46 5.58 0.70; H -1.92 5.84 -0.99; H -2.99 4.87 0.08; O -1.74 2.76 -0.52; C -1.94 -0.53 -0.51; H -2.53 0.39 -0.45; C -1.57 -1.13 0.72; H -1.95 -0.67 1.64; C -1.17 -2.59 0.89; H -0.71 -2.69 1.88; H -2.07 -3.24 0.89; C -0.17 -3.05 -0.18; H 0.45 -3.87 0.23; H -0.69 -3.48 -1.05; C 0.74 -1.92 -0.64; H 1.77 -1.95 -0.27; C 0.47 -1.11 -1.75; H 1.32 -0.57 -2.18; C -0.75 -1.21 -2.64; H -0.66 -2.06 -3.34; H -0.77 -0.30 -3.26; C -2.05 -1.29 -1.83; H -2.33 -2.34 -1.63; H -2.88 -0.87 -2.42; B 0.70 1.77 1.07; H 0.55 2.73 1.78; H 1.34 0.80 1.53; H -0.57 1.29 0.97"}], "lowest_complexes_found": [{"what": "the products' complex", "enthalpy_over_the_free_reactants_at_298_K_kJ_mol": {"ωB97M-V": -111.6, "PW6B95-D3(BJ)": -111.2, "PBE0-D3(BJ)": -126.1, "r²SCAN-D4": -121.0, "range": "14.9 kJ/mol, 13% of their mean size", "signs": "agree"}, "entropy_at_298_K_J_mol_K": -184.0, "parting": ["Rh–O 2.79 Å, order 0.00", "B–H 2.99 Å, order 0.00"], "forming": ["Rh–H 1.55 Å, order 0.82", "B–O 1.44 Å, order 1.06; summed over that group's 2 donor atoms, 1.96"], "other_bonds_between_the_two": ["Rh–B 2.58 Å, order 0.22", "Rh–H 1.68 Å, order 0.47"], "charge_on_the_first_reactants_atoms_e": 0.07}, {"what": "an intermediate with both the old and the new bonds", "enthalpy_over_the_free_reactants_at_298_K_kJ_mol": {"ωB97M-V": -76.3, "PW6B95-D3(BJ)": -84.6, "PBE0-D3(BJ)": -94.2, "r²SCAN-D4": -85.9, "range": "17.9 kJ/mol, 21% of their mean size", "signs": "agree"}, "entropy_at_298_K_J_mol_K": -144.7, "parting": ["Rh–O 2.08 Å, order 0.23", "B–H 1.27 Å, order 0.76"], "forming": ["Rh–H 1.89 Å, order 0.20", "B–O 1.49 Å, order 0.78"], "other_bonds_between_the_two": ["Rh–B 2.27 Å, order 0.20", "Rh–H 1.90 Å, order 0.20"], "charge_on_the_first_reactants_atoms_e": 0.26}, {"what": "the reactants' complex", "enthalpy_over_the_free_reactants_at_298_K_kJ_mol": {"ωB97M-V": -76.6, "PW6B95-D3(BJ)": -71.3, "PBE0-D3(BJ)": -80.3, "r²SCAN-D4": -75.4, "range": "9.0 kJ/mol, 12% of their mean size", "signs": "agree"}, "entropy_at_298_K_J_mol_K": -145.9, "parting": ["Rh–O 2.11 Å, order 0.30; summed over that group's 2 donor atoms, 0.61", "B–H 1.23 Å, order 0.92"], "forming": ["Rh–H 2.36 Å, order 0.05", "B–O 3.09 Å, order 0.00"], "other_bonds_between_the_two": ["C–B 1.76 Å, order 0.63"], "charge_on_the_first_reactants_atoms_e": 0.41}]}], "rates": {"°C": [100, 200, 300, 400], "log10_rate_constant_cm3_per_molecule_and_s": {"ωB97M-V": [-13.8, -13.7, -13.7, -13.6], "PW6B95-D3(BJ)": [-12.4, -12.7, -12.8, -12.9], "PBE0-D3(BJ)": [-11.9, -12.3, -12.5, -12.6], "r²SCAN-D4": [-13.7, -13.7, -13.6, -13.6], "range": [1.9, 1.4, 1.2, 1.0]}, "ωB97M-V_log10_chance_per_collision": [-4.6, -4.6, -4.6, -4.6], "ωB97M-V_limited_at_300_°C_by": "a saddle", "ωB97M-V_tunnelling_factor_at_the_highest_saddle": [1.0, 1.0, 1.0, 1.0]}, "doubts": ["Some of these results are doubtful; see the notes after them."], "notes_on_the_results": {"doubts": ["DFT didn't confirm the potential's lowest saddle for a stage of the singlet path, so the one given is from its next, which was up to 39 kJ/mol higher.", "Its highest saddle lies below the free reactants in electronic energy, where transition-state theory overstates the rate."]}, "run_times": ["search over shapes, conformers and spins, with the learned potential OrbMol-v2 (35 atoms): 163 s on 16 vCPUs (AMD EPYC).", "ωB97X-D3(BJ) relaxations and vibrations, and single points in four functionals, in PySCF (35 atoms): 6,096 s on 16 vCPUs (AMD EPYC).", "search over shapes, conformers and spins, with the learned potential OrbMol-v2, 3 runs (4 to 22 atoms): 12 to 60 s each on 4 vCPUs (AMD EPYC, Intel Xeon).", "ωB97X-D3(BJ) relaxations and vibrations, and single points in four functionals, in PySCF (4 atoms): 14 s on 4 vCPUs (AMD EPYC).", "ωB97X-D3(BJ) relaxations and vibrations, and single points in four functionals, in PySCF, 2 runs (17 to 22 atoms): 438 to 1,527 s each on 8 vCPUs (AMD EPYC).", "search for a reaction's path, with the learned potential OrbMol-v2, 2 runs (39 atoms): 1,613 to 5,937 s each on 16 vCPUs (AMD EPYC, Intel Xeon).", "ωB97X-D3(BJ) saddle search and vibrations, and single points in four functionals, in PySCF, 3 runs (39 atoms): 9,560 to 17,966 s each on 32 vCPUs (AMD EPYC, Intel Xeon).", "ωB97X-D3(BJ) relaxation of a complex, its vibrations, and single points in four functionals, in PySCF, 5 runs (39 atoms): 5,188 to 7,266 s each on 32 vCPUs (AMD EPYC, Intel Xeon).", "ωB97X-D3(BJ) single points along a path, in PySCF (39 atoms): 2,063 s on 32 vCPUs (AMD EPYC).", "ωB97X-D3(BJ) relaxation of a complex, in PySCF (39 atoms): 5,786 s on 32 vCPUs (Intel Xeon)."]}